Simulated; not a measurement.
{"reaction": "AlH(CH3)2 + GeH2 → AlH(GeH2CH3)(CH3)", "what": "Insertion in the gas: GeH2 inserts into the Al–CH3 bond.", "about": "One reaction of two uncharged molecules in the gas. The first is a precursor for atomic layer or chemical vapour deposition, a fragment of one or the product of its earlier exchanges, and the other a co-reactant, etchant, by-product or radical that it may meet. Such reactions run where doses overlap, and are only analogues of those on a surface. The reaction was listed by rule, so the same pair may react faster in another way, and its molecules may never have been made. Each is taken as a monomer, though some, such as BH3 and many of Al's, dimerise. Formulas show which atoms are joined, and no multiple bonds.", "method": {"program": "PySCF 2.15.1, in Gaussian basis sets with density fitting. Elements beyond Kr have scalar-relativistic core potentials, and lighter ones no relativity.", "search": "The learned potential OrbMol-v2 searched each molecule's shapes, conformers and spins. It sought the path from random guesses with the bonds half made, and by drawing the free molecules together, and followed each saddle down on both sides. Isomers of one complex are taken to interconvert freely.", "structures": "The lowest few forms of each molecule and the lowest path's saddles were relaxed in ωB97X-D3(BJ), in def2-TZVP with def2-SVP on C and H. So were that path's intermediates, and the reactants' complex and the deepest one where the potential binds them by over 34 kJ/mol, in one whole spin. That functional also gave the harmonic vibrations (by finite differences), the dipoles, the Mayer bond orders and the Hirshfeld charges, whose free atoms are spherical, spin-restricted Hartree–Fock ones.", "energies": "Single points on those structures in def2-TZVPD, with no counterpoise correction. ωB97M-V is the main method, and each molecule has the spin that is lowest in it. Open shells are unrestricted, and so is a singlet saddle, pair's complex or molecule with a partly filled d shell, where ωB97X-D3(BJ) finds that lower. Those states were tested for stability only in that functional, from which the others start. The d⁰ molecules of Cr, Ru and Os were tested too, unless a doubt says otherwise, but are taken as open shells only where all four functionals prefer that by 8 kJ/mol or more, since exact exchange favours it. Other singlet molecules are restricted and untested. r²SCAN has no exact exchange, and usually puts barriers too low. Spin–orbit coupling is left out, but for the levels of free O, OH and halogen atoms, which are from separate first-order PBE0 runs in our DFT code.", "CCSD(T)": "On restricted Hartree–Fock orbitals with a frozen core, in def2-TZVPP, plus MP2's change on going to def2-QZVPP. It isn't extrapolated to a complete basis. Transition metals' outer s and p shells, and the d shells of Ga to Br and In to I, are correlated in these valence bases with no counterpoise correction, which overbinds their saddles and complexes (by up to 26 kJ/mol, or 39%, in a few tests in MP2).", "thermal_terms": "Ideal gases at 1 bar, of rigid rotors with unscaled harmonic vibrations, each in one conformer. The entropy of modes under about 100 cm⁻¹ is damped by Grimme's formula. All the methods share these terms.", "rates": "Transition-state theory from the free reactants over each saddle, with Eckart's tunnelling. That is in series with their meeting, as hard spheres 5 Å across, and with the products' parting, by detailed balance with such a meeting (or for a single product, with its falling apart at kT/h). They're forward rates, in the limit of high pressure, with any complex in a steady state. An error of 10 kJ/mol changes one eightfold at 300 °C. The shared entropies' error can be tenfold too, and isn't in the spread."}, "known_errors": ["Against measurements on small molecules, ωB97M-V missed three of our five marks. Its reaction enthalpies are off by 7 kJ/mol on average (8%) in 27 cases with no transition metal, which passed, and by 20 (24%) in 14 with one, which missed. Its 16 rates of abstraction are off threefold on average, which passed. Its 12 other rates are off twentyfold, and their changes between like cases by 106%, which missed. The worst are its only two of transition metals: Ti(NMe2)4 with NH3 is ten million times too slow, for no known reason, and Fe(CO)4 with H2, which changes spin, 20,000 times too fast. Its 20 activation energies are off by 7 kJ/mol (42%), which missed. In that order CCSD(T), which lacks that Ti case, is off by 6%, 16%, elevenfold, eightfold and 21%. Four more cases have no calculated rate. Nearly all the rates are of silanes and germanes, and none is of Mo, W, Ru, Rh or Ir, nor of an exchange between centres, a silylation, an addition to an oxo or a transfer of O.", "In 47 random cases with a rate, most of them small, a separate search from other random starts gave one over ten times higher in 1 (2%), by 300,000 times, and over ten times lower in 2.", "DFT refines only the potential's lowest saddle for a stage, unless that fails. "], "molecules": {"AlH(CH3)2": {"spin": "singlet", "reacting_bonds": ["Al–C 1.95 Å, order 1.06"], "charges_e": ["Al +0.55"], "dipole_D": 0.75, "symmetry_number": 2}, "GeH2": {"spin": "singlet", "dipole_D": 0.05, "symmetry_number": 2}, "AlH(GeH2CH3)(CH3)": {"spin": "singlet", "reacting_bonds": ["Al–Ge 2.46 Å, order 0.92", "Ge–C 1.96 Å, order 1.06"], "charges_e": ["Al +0.46", "Ge +0.12"], "dipole_D": 1.39, "symmetry_number": 1}}, "the_parted_bond_in_the_product": "Al–C 3.70 Å, order 0.00", "reaction_enthalpy_at_298_K_kJ_mol": {"ωB97M-V": -152.6, "PW6B95-D3(BJ)": -159.4, "PBE0-D3(BJ)": -177.7, "r²SCAN-D4": -178.3, "CCSD(T)": -169.7, "range": "25.7 kJ/mol, 15% of their mean size", "signs": "agree"}, "of_which_zero_point_kJ_mol": 17.1, "reaction_entropy_at_298_K_J_mol_K": -149.8, "ωB97M-V_reaction_free_energy_at_1_bar_kJ_mol": {"100 °C": -96.4, "200 °C": -81.0, "300 °C": -65.7, "400 °C": -50.5}, "paths": [{"whole_spin": "singlet", "tries": 64, "path": "The lowest found. A lower one may exist.", "stages": [{"no_barrier": "On the potential the free reactants can fall together into the product with no barrier. ωB97X-D3(BJ) single points at 25 places on that approach, from +1 to -195 kJ/mol over those molecules in their lowest spins, show none over 4 kJ/mol, though one between two of them wouldn't show, and that functional and basis tend to bind more than ωB97M-V does."}], "lowest_complexes_found": [{"what": "the reactants' complex", "enthalpy_over_the_free_reactants_at_298_K_kJ_mol": {"ωB97M-V": -161.7, "PW6B95-D3(BJ)": -174.1, "PBE0-D3(BJ)": -180.1, "r²SCAN-D4": -186.5, "range": "24.8 kJ/mol, 14% of their mean size", "signs": "agree"}, "entropy_at_298_K_J_mol_K": -164.3, "parting": ["Al–C 1.95 Å, order 1.08"], "forming": ["Al–Ge 2.65 Å, order 0.48", "Ge–C 3.93 Å, order 0.00"], "other_bonds_between_the_two": ["Al–H 1.78 Å, order 0.40", "H–Ge 1.72 Å, order 0.55"], "charge_on_the_first_reactants_atoms_e": 0.05}]}], "rates": {"no_saddle": "The methods enter only by the reaction's free energy, so their agreement says nothing of the rate's error.", "°C": [100, 200, 300, 400], "log10_rate_constant_cm3_per_molecule_and_s": {"hard spheres": [-9.4, -9.4, -9.3, -9.3]}, "ωB97M-V_log10_chance_per_collision": [0.0, 0.0, 0.0, 0.0], "ωB97M-V_limited_at_300_°C_by": "the reactants' meeting, so this is only a ceiling, and the need to line up can make the real rate far lower"}, "doubts": ["A single product has to lose its energy in collisions, so at a reactor's low pressure the rate can be far lower, or the product may fall apart in another way."], "run_times": ["search over shapes, conformers and spins, with the learned potential OrbMol-v2, 3 runs (3 to 13 atoms): 9 to 29 s each on 4 vCPUs (AMD EPYC, Intel Xeon).", "ωB97X-D3(BJ) relaxations and vibrations, and single points in four functionals, in PySCF, 2 runs (3 to 10 atoms): 19 to 106 s each on 4 vCPUs (AMD EPYC).", "ωB97X-D3(BJ) relaxations and vibrations, and single points in four functionals, in PySCF (13 atoms): 350 s on 8 vCPUs (AMD EPYC).", "search for a reaction's path, with the learned potential OrbMol-v2 (13 atoms): 186 s on 16 vCPUs (AMD EPYC).", "ωB97X-D3(BJ) single points along a path, in PySCF (13 atoms): 134 s on 8 vCPUs (Intel Xeon).", "ωB97X-D3(BJ) relaxation of a complex, its vibrations, and single points in four functionals, in PySCF (13 atoms): 284 s on 8 vCPUs (AMD EPYC).", "CCSD(T) in a triple-zeta basis, and MP2 in that and a quadruple-zeta one, in PySCF, 2 runs (3 to 10 atoms): 7 to 158 s each on 4 vCPUs (AMD EPYC).", "CCSD(T) in a triple-zeta basis, and MP2 in that and a quadruple-zeta one, in PySCF (13 atoms): 664 s on 8 vCPUs (AMD EPYC)."]}